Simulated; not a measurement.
{"formula": "Ta3CSb", "space_group": "Cmcm", "property": "Bader charges", "method": {"name": "r²SCAN, with Bader's analysis of the density", "program": "our DFT code", "known_error": "In our tests on over 100 crystals, our DFT code's and VASP's mean charges of an element differed by 0.01 e in the median, and by about 0.3 e at most, in perchlorates, where our DFT code's match a calculation with all the electrons."}, "notes": ["A Bader charge is not an oxidation state: in a salt it's usually smaller, and in an alloy it also counts how the atoms share the space.", "Our own script averages the atoms' charges, and gives any maximum of the density on a bond between two like atoms of a non-metal or metalloid to those atoms.", "Electrons between the atoms, as in an electride, count as an atom's unless the density has a maximum there.", "The values leave out spin–orbit coupling."], "structure": {"cell": {"a": 3.38, "b": 11.515, "c": 8.327}, "sites": [["Ta", "4c", 0, 0.0368, 0.25], ["Ta", "8f", 0, 0.3811, 0.0523], ["C", "4a", 0, 0, 0], ["Sb", "4c", 0, 0.7374, 0.25]], "relaxed_in": "r²SCAN", "starting_structure": "a guess, made by putting other elements into a structure that a learned potential had relaxed, and scaling its cell"}, "values": {"mean_charges_e": {"Ta": 1.1, "C": -2.06, "Sb": -1.23}, "mean_basin_volumes_Å3": {"Ta": 15.0, "C": 11.4, "Sb": 24.6}}, "ground_state": {"method": "r²SCAN", "program": "our DFT code", "energy_above_hull_meV_per_atom": 192, "magnetic_order": "none"}, "run_times": {"this_property": ["Our DFT code, r²SCAN single point with Bader charges (10 atoms, 600 k-points): 49 s on 4 vCPUs (Intel Xeon)."]}}